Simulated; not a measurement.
{"material": "F-43m ZnS(100) on P4/nmm SnO(001)", "family": "junctions of semiconductors and insulators", "design": {"substrate": "SnO", "film": "ZnS", "fit": 1}, "method": "One abrupt interface between two stoichiometric slabs in vacuum, at 0 K, with the film strained to the substrate. Indices are on the axes of each space group's standard setting. Each crystal was relaxed beforehand in r²SCAN+rVV10 in VASP. The learned potential PET-MAD ranked its faces and endings, and with D3 chose the arrangement, and but for magnetic metals and some other magnets set the film's thinning and inner displacements and each slab's far face, which DFT holds as they are. r²SCAN+rVV10 in our DFT code (PAW, 480 eV, dipole correction) relaxed up to 6 Å on each side of the interface, and the same atoms of each slab alone, for up to three pairs of endings. The values are those of the pair with the highest work of separation less the cost of its two cuts, which is the potential's less what the bare slabs gain in DFT. Band edges are those of the unstrained bulk crystals in HSE06, plus any spin–orbit shift from r²SCAN in VASP, lined up by the atoms' potentials in each slab's middle, and followed to the interface along any field there.", "check_against_measurements": {"summary": "The valence offsets were compared with published measurements on 103 pairs, whatever face was measured, and the conduction offsets on 40, many of them derived from measured gaps. They were 0.91 and 0.93 eV off (root mean square). Half of the valence offsets were within 0.38 eV, but 19 missed by over 1 eV, and the worst by 3.9 eV. Sorted afterwards, those with a face that is said to be made neutral by a partly filled plane, or with a warning of a field, did no better than predicting no change, and those with a gap of over 6 eV were about 1.2 eV off. The work and the dipole are unchecked. About a fifth of the library was added after this comparison: most of its magnets, ordered alloys and semimetals, every crystal of over 24 atoms, and those with Pr, Nd or a noble gas.", "properties": {"valence offset": {"bar": "missed, with a mean error in a change of 0.92 eV, against a bar of 0.35 and 1.76 for predicting no change", "least_change_taken_as_resolved": "0.95 eV"}, "conduction offset": {"bar": "missed, with a mean error in a change of 0.70 eV, against a bar of 0.35 and 1.42 for predicting no change", "least_change_taken_as_resolved": "0.95 eV"}}}, "known_limit": "Our DFT code often warns that a k-mesh, which is shifted off Γ, lacks the crystal's symmetry. For 107 bulk crystals with that warning, the HSE06 gaps were within 0.1 eV of VASP's. Its effect on the slabs is untested.", "warnings": ["Nothing tests how far the two crystals would react in time, or whether this interface could be grown. Other faces, endings or oxygen contents can give very different values."], "caution": "Some of these results are doubtful; see the notes after them.", "substrate": {"formula": "SnO", "space_group": "P4/nmm", "lattice_lengths_A": [3.797, 3.797, 4.771], "face": "(001)", "cells_in_the_ending": 1, "outer_planes_before_relaxing": "Sn, O₂ at 1.2 Å, Sn at 2.3 Å", "on_the_relaxed_bare_face": "each element's outermost atom lies at a depth of 0.0 Å for Sn and 1.2 Å for O", "hse06_gap_eV": 0.24, "r2scan_rvv10_gap_without_spin_orbit_coupling_eV": -0.01, "spin_orbit_coupling_included": true, "bare_ionisation_energy_eV": 4.37, "bare_electron_affinity_eV": 4.13}, "film": {"formula": "ZnS", "space_group": "F-43m", "lattice_lengths_A": [5.37, 5.37, 5.37], "face": "(100)", "cells_in_the_ending": 2, "outer_planes_before_relaxing": "Zn, S₂ at 1.3 Å, Zn₂ at 2.7 Å", "on_the_relaxed_bare_face": "each element's outermost atom lies at a depth of 0.0 Å for Zn and 0.2 Å for S", "note": "The lattice lengths are the unstrained crystal's, and the bare levels the strained film's.", "hse06_gap_eV": 3.4, "r2scan_rvv10_gap_without_spin_orbit_coupling_eV": 2.7, "spin_orbit_coupling_included": true, "bare_ionisation_energy_eV": 6.32, "bare_electron_affinity_eV": 2.92}, "fit": "2 cells of ZnS(100) on 2 of SnO(001), with [001] along [110], in 28.8 Å² and 68 atoms; the film is strained by +0.0% and +0.0% in the plane and +0.1% along its normal", "values": {"valence_offset_eV": -0.91, "conduction_offset_eV": 2.25, "work_of_separation_J_per_m2": 0.56, "shortest_distance_across_A": 2.87, "interface_dipole_eV": 1.03, "alignment": "straddling (type I), with the lower conduction edge in SnO and the higher valence edge in SnO"}, "standard_errors": {}, "definitions": {"valence_offset_eV": "The film's valence edge less the substrate's.", "conduction_offset_eV": "The film's conduction edge less the substrate's.", "work_of_separation_J_per_m2": "The energy to part the interface into two relaxed slabs, with the film still strained.", "shortest_distance_across_A": "The shortest distance between an atom of the substrate and one of the film.", "interface_dipole_eV": "How far joining raises the film's levels against the substrate's, from where a common vacuum level puts them."}, "search": ["the learned potential PET-MAD, with D3's dispersion, relaxed 32 placings of 2 pairs of endings, and has a work of separation of 0.56 J/m² for this one", "SnO ends, before relaxing and in one cell of its face, in Sn, O₂ at 1.2 Å, Sn at 2.3 Å", "ZnS(100) is made neutral by a partly filled outer plane, and ends, before relaxing and in 2 cells of its face, in Zn, S₂ at 1.3 Å, Zn₂ at 2.7 Å"], "other_endings": ["in the same DFT with ZnS ending in S, Zn₂ at 1.3 Å, S₂ at 2.7 Å, which ranks 0.64 J/m² behind: valence offset −3.31 eV, conduction offset −0.15 eV, dipole +0.39 eV and work of separation 0.21 J/m², with a bare ionisation energy of 8.08 eV for ZnS and S–Sn nearest across (its joined cell's furthest atom, of Zn, moved 0.43 Å; less sure, for charge in r²SCAN's own bands)"], "bonding": "shortest distance across 2.87 Å (Zn–Sn, the film's atom first); contacts within 1.17 times their covalent radii and 0.7 Å of both atoms' shortest: Zn–Sn 6.9 per nm² at 2.87–2.89 Å", "structure": {"cell_A": [[3.797, 3.797, 0.0], [-3.797, 3.797, 0.0], [0.0, 0.0, 56.0]], "symbols": "Sn O O Sn Sn O O Sn Sn O O Sn Sn O O Sn Sn O O Sn Sn O O Sn Sn O O Sn Sn O O Sn Sn O O Sn Sn O O Sn Zn S S Zn Zn S S Zn Zn S S Zn Zn S S Zn Zn S S Zn Zn S S Zn Zn S S Zn", "substrate_atoms": 40, "positions_from_the_learned_potential_A": [[-0.0, 1.9, 7.55], [3.79, 3.8, 8.71], [1.89, 1.9, 8.71], [-1.9, 3.8, 9.86], [0.0, 1.9, 12.45], [0.0, 0.0, 13.6], [1.9, 1.9, 13.6], [-1.9, 3.8, 14.76], [0.0, 1.9, 17.22], [0.0, 0.0, 18.37], [1.9, 1.9, 18.37], [-1.9, 3.8, 19.53], [0.0, 1.9, 21.99], [0.0, 0.0, 23.15], [1.9, 1.9, 23.15], [-1.9, 3.8, 24.3], [0.02, 1.89, 27.02], [0.01, 7.59, 28.18], [-1.9, 5.69, 28.29], [-1.89, 3.77, 29.29], [-0.0, 5.7, 7.55], [-0.01, 3.8, 8.71], [1.89, 5.7, 8.71], [1.89, 3.8, 9.86], [-0.0, 5.7, 12.45], [0.0, 3.8, 13.6], [-1.9, 1.9, 13.6], [1.9, 3.8, 14.76], [-0.0, 5.7, 17.22], [0.0, 3.8, 18.37], [-1.9, 1.9, 18.37], [1.9, 3.8, 19.53], [-0.0, 5.7, 21.99], [0.0, 3.8, 23.15], [-1.9, 1.9, 23.15], [1.9, 3.8, 24.3], [-0.01, 5.69, 27.02], [0.0, 3.79, 28.18], [-1.89, 1.9, 28.04], [1.9, 3.8, 29.34], [0.02, 3.83, 48.45], [0.02, 5.94, 48.26], [0.02, 1.72, 48.26], [1.92, 1.93, 46.87], [-1.88, 1.93, 46.87], [1.9, 3.83, 45.52], [-1.86, 3.83, 45.52], [0.02, 3.83, 44.16], [0.02, 0.03, 44.18], [0.02, 5.73, 42.83], [0.02, 1.93, 42.83], [1.92, 1.93, 41.49], [-1.88, 1.93, 41.49], [1.92, 3.83, 40.15], [-1.88, 3.83, 40.15], [0.02, 3.83, 38.8], [0.02, 0.03, 38.8], [0.02, 5.73, 37.46], [0.02, 1.93, 37.46], [1.92, 1.93, 36.1], [-1.88, 1.94, 36.12], [1.92, 3.85, 34.79], [-1.88, 3.82, 34.77], [0.03, 3.83, 33.42], [0.0, 0.03, 33.42], [-0.18, 5.73, 32.07], [0.21, 1.93, 32.07], [-1.88, 2.05, 31.47]], "relaxed_positions_A": [[-0.0, 1.9, 7.55], [3.79, 3.8, 8.71], [1.89, 1.9, 8.71], [-1.9, 3.8, 9.86], [0.0, 1.9, 12.45], [0.0, 0.0, 13.6], [1.9, 1.9, 13.6], [-1.9, 3.8, 14.76], [0.0, 1.9, 17.22], [0.0, 0.0, 18.37], [1.9, 1.9, 18.37], [-1.9, 3.8, 19.53], [0.0, 1.9, 21.99], [0.0, 0.0, 23.15], [1.9, 1.9, 23.15], [-1.9, 3.8, 24.3], [0.02, 1.91, 26.93], [0.01, 7.6, 28.09], [-1.89, 5.71, 28.21], [-1.89, 3.79, 29.23], [-0.0, 5.7, 7.55], [-0.01, 3.8, 8.71], [1.89, 5.7, 8.71], [1.89, 3.8, 9.86], [0.0, 5.7, 12.45], [0.0, 3.8, 13.6], [-1.9, 1.9, 13.6], [1.9, 3.8, 14.76], [0.0, 5.7, 17.22], [0.0, 3.8, 18.37], [-1.9, 1.9, 18.37], [1.9, 3.8, 19.53], [0.0, 5.7, 21.99], [0.0, 3.8, 23.15], [-1.9, 1.9, 23.15], [1.9, 3.8, 24.3], [-0.01, 5.71, 26.93], [0.01, 3.81, 28.09], [-1.89, 1.91, 27.94], [1.91, 3.83, 29.23], [0.01, 3.83, 48.38], [0.01, 5.93, 48.18], [0.01, 1.72, 48.18], [1.91, 1.93, 46.79], [-1.89, 1.93, 46.79], [1.9, 3.82, 45.44], [-1.87, 3.82, 45.44], [0.01, 3.82, 44.08], [0.01, 0.03, 44.1], [0.01, 5.72, 42.76], [0.01, 1.93, 42.76], [1.91, 1.93, 41.42], [-1.89, 1.93, 41.42], [1.91, 3.82, 40.07], [-1.89, 3.82, 40.07], [0.01, 3.82, 38.73], [0.01, 0.03, 38.73], [0.01, 5.72, 37.38], [0.01, 1.93, 37.38], [1.91, 1.93, 36.03], [-1.89, 1.93, 36.05], [1.91, 3.84, 34.7], [-1.89, 3.81, 34.7], [0.01, 3.82, 33.34], [0.01, 0.03, 33.34], [-0.2, 5.72, 31.97], [0.22, 1.92, 31.97], [-1.89, 1.92, 31.41]], "largest_force_eV_per_A": 0.044}, "notes_on_the_results": {"warnings": ["r²SCAN all but closes SnO's gap, so its edges are less sure.", "ZnS's bare levels, and so the dipole, are those of its partly filled plane, and may be far from a real surface's. So may the line-up, where the crystals hardly bond."]}, "run_times": ["structure search with the learned potential PET-MAD and D3 (68 atoms): 90 s on 16 vCPUs (Intel Xeon).", "r²SCAN+rVV10 potentials and edges of a bulk crystal in our DFT code, 2 runs (2 to 4 atoms): 4 to 7 s each on 16 vCPUs (AMD EPYC, Intel Xeon).", "HSE06 band edges of a bulk crystal in our DFT code, 2 runs (2 to 4 atoms): 8 to 9 s each on 16 vCPUs (AMD EPYC, Intel Xeon).", "r²SCAN+rVV10 relaxation of a slab in our DFT code, 5 runs (28 to 68 atoms): 17 to 170 s each on 16 vCPUs (AMD EPYC, Intel Xeon).", "r²SCAN+rVV10 single point of a slab in our DFT code, 5 runs (28 to 68 atoms): 11 to 72 s each on 16 vCPUs (AMD EPYC, Intel Xeon)."]}